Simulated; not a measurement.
{"formula": "BaAu11Ge", "space_group": "C2/m", "property": "Bader charges", "method": {"name": "r²SCAN, with Bader's analysis of the density", "program": "our DFT code", "known_error": "In our tests on over 100 crystals, our DFT code's and VASP's mean charges of an element differed by 0.01 e in the median, and by about 0.3 e at most, in perchlorates, where our DFT code's match a calculation with all the electrons."}, "notes": ["Sites are numbered by element in the order of the structure's list, and are given only where an element's atoms differ by 0.05 e or more.", "A Bader charge is not an oxidation state: in a salt it's usually smaller, and in an alloy it also counts how the atoms share the space.", "Our own script averages the atoms' charges, and gives any maximum of the density on a bond between two like atoms of a non-metal or metalloid to those atoms.", "Electrons between the atoms, as in an electride, count as an atom's unless the density has a maximum there.", "The values leave out spin–orbit coupling."], "structure": {"cell": {"a": 5.559, "b": 13.204, "c": 7.224, "beta": 104.31}, "sites": [["Ba", "2a", 0, 0, 0], ["Au", "2c", 0, 0, 0.5], ["Au", "4e", 0.25, 0.25, 0], ["Au", "8j", 0.0672, 0.3912, 0.2263], ["Au", "8j", 0.1193, 0.1845, 0.3484], ["Ge", "2d", 0, 0.5, 0.5]], "relaxed_in": "r²SCAN", "starting_structure": "a guess, made by putting other elements into a known structure and scaling its cell"}, "values": {"mean_charges_e": {"Ba": 1.41, "Au": -0.18, "Ge": 0.55}, "charges_of_unlike_sites_e": {"Au1": -0.27, "Au2": -0.13, "Au3": -0.25, "Au4": -0.11}, "mean_basin_volumes_Å3": {"Ba": 23.7, "Au": 19.9, "Ge": 14.7}}, "ground_state": {"method": "r²SCAN", "program": "our DFT code", "energy_above_hull_meV_per_atom": 42, "magnetic_order": "none"}, "run_times": {"this_property": ["Our DFT code, r²SCAN single point with Bader charges (13 atoms, 375 k-points): 56 s on 16 vCPUs (Intel Xeon)."]}}